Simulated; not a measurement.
{"series": "Wet etching by H₃O⁺ (hydrolysis), with 3 further water molecules: Zn(OH)(H₂O)₂ bound to a metal through O", "what_changes": "the group that leaves", "about": "These values are gathered from the members' own records, and the series may have further members that aren't given here. A pair of members is compared in the methods that have both. The methods disagree on it if two put it in opposite orders, each by more than any stated margin, and it's otherwise too close to tell if one is within that margin. Signs are counted likewise. A percentage is null where the mean size is within the margin. Agreement between methods doesn't show that they're right.", "quantities": [{"quantity": "the free-energy barrier at 25 °C, in kJ/mol, as the largest rise from the separate reactants, their complex or an intermediate", "methods_and_checks": ["Each cluster is a free molecule, whose name gives the bond that breaks after a dash, or as atoms 1 and 2 of its SMILES, and one step's rate isn't a film's etch rate. The functionals' values are def2-TZVPD single points by PySCF 2.15.1, in SMD water unless another continuum is named, on B3LYP-D4's structures, which a learned potential proposed, and with B3LYP-D4's vibrations. Any CCSD(T) is Psi4 1.11's DLPNO, with MP2's correction to the basis limit and ωB97M-V's solvation. The separate reactants are the cluster alone, and the etchant with its waters, each at 1 mol/L but for water, which is pure. Every method's barrier is along the path whose top is the lowest found by ωB97M-V, though it may start from a minimum beside that path, and every method's highest free energy is on that same path, which needn't be the lowest by the other methods. These calculations missed their check against measurements. ωB97M-V's barriers are 13 kJ/mol (17%) off on average for molecules in water, and order 49 of 53 clearly different pairs rightly, but its differences are about as far off as the measured ones are large. Against films' etch rates it's 27 kJ/mol (30%) off for Si, Ge and their compounds, and 44 (54%) too low for metals' oxides. It orders only 24 of 35 clear pairs of films rightly, and wrongly makes nitride faster than silica in dilute HF, and Ge slower than Si in H₂O₂.", "A metal starts with at most four neighbours here, fewer than it has in many solids, and so may react far more easily than its film. Its levels include its uptake of water, which is taken to be fast, so they aren't like for like with a nonmetal's. It can take up only the case's own few waters, which it shares with any second metal, so it may still have too few.", "Water's own path also runs in such a bath, so a barrier above water's doesn't mean that this etchant slows the step."], "members": [{"member": "Zn(OH)(H₂O)₂–OIn(OH)₂(H₂O)", "note": "Hydrolysis. The cluster's form has OH(In) and OH(In)(Zn) in place of the named form's O(In)(Zn) and OH₂(In), since none was found that is clearly lower by ωB97M-V.", "ωB97M-V": 27.9, "PBE0-D3(BJ)": 27.7, "r²SCAN-D4": 22.0, "LC-ωPBE-D3(BJ)": 26.9}, {"member": "Zn(OH)(H₂O)₂–OGa(OH)₂(H₂O)", "note": "Hydrolysis. The cluster's form has OH(Ga) and OH(Ga)(Zn) in place of the named form's O(Ga)(Zn) and OH₂(Ga), since none was found that is clearly lower by ωB97M-V.", "ωB97M-V": 21.1, "PBE0-D3(BJ)": 13.0, "r²SCAN-D4": 16.6, "LC-ωPBE-D3(BJ)": 15.4, "ωB97M-V in C-PCM": 23.7}, {"member": "Zn(OH)(H₂O)₂–OZn(OH)(H₂O)₂", "note": "Hydrolysis. The cluster's form has OH(Zn) and OH(Zn)(Zn) in place of the named form's O(Zn)(Zn) and OH₂(Zn), since none was found that is clearly lower by ωB97M-V.", "ωB97M-V": 35.5, "PBE0-D3(BJ)": 36.3, "r²SCAN-D4": 33.0, "LC-ωPBE-D3(BJ)": 38.5, "ωB97M-V in C-PCM": 33.4}]}, {"quantity": "the path's highest free energy above the separate reactants at 25 °C, in kJ/mol", "methods_and_checks": ["Each cluster is a free molecule, whose name gives the bond that breaks after a dash, or as atoms 1 and 2 of its SMILES, and one step's rate isn't a film's etch rate. The functionals' values are def2-TZVPD single points by PySCF 2.15.1, in SMD water unless another continuum is named, on B3LYP-D4's structures, which a learned potential proposed, and with B3LYP-D4's vibrations. Any CCSD(T) is Psi4 1.11's DLPNO, with MP2's correction to the basis limit and ωB97M-V's solvation. The separate reactants are the cluster alone, and the etchant with its waters, each at 1 mol/L but for water, which is pure. Every method's barrier is along the path whose top is the lowest found by ωB97M-V, though it may start from a minimum beside that path, and every method's highest free energy is on that same path, which needn't be the lowest by the other methods. These calculations missed their check against measurements. ωB97M-V's barriers are 13 kJ/mol (17%) off on average for molecules in water, and order 49 of 53 clearly different pairs rightly, but its differences are about as far off as the measured ones are large. Against films' etch rates it's 27 kJ/mol (30%) off for Si, Ge and their compounds, and 44 (54%) too low for metals' oxides. It orders only 24 of 35 clear pairs of films rightly, and wrongly makes nitride faster than silica in dilute HF, and Ge slower than Si in H₂O₂.", "A metal starts with at most four neighbours here, fewer than it has in many solids, and so may react far more easily than its film. Its levels include its uptake of water, which is taken to be fast, so they aren't like for like with a nonmetal's. It can take up only the case's own few waters, which it shares with any second metal, so it may still have too few.", "Water's own path also runs in such a bath, so a barrier above water's doesn't mean that this etchant slows the step."], "members": [{"member": "Zn(OH)(H₂O)₂–OIn(OH)₂(H₂O)", "ωB97M-V": -29.9, "PBE0-D3(BJ)": -20.1, "r²SCAN-D4": -35.5, "LC-ωPBE-D3(BJ)": -19.5, "ωB97M-V in C-PCM": -46.6}, {"member": "Zn(OH)(H₂O)₂–OGa(OH)₂(H₂O)", "ωB97M-V": -36.5, "PBE0-D3(BJ)": -34.3, "r²SCAN-D4": -40.8, "LC-ωPBE-D3(BJ)": -30.7, "ωB97M-V in C-PCM": -44.6}, {"member": "Zn(OH)(H₂O)₂–OZn(OH)(H₂O)₂", "ωB97M-V": -24.4, "PBE0-D3(BJ)": -11.7, "r²SCAN-D4": -24.9, "LC-ωPBE-D3(BJ)": -8.2, "ωB97M-V in C-PCM": -46.1}], "agreement": {"margin": 4.0, "all methods": {"on_each_member's_sign": {"agree": 3, "disagree": 0}, "on_each_pair's_order": {"agree": 0, "disagree": 0, "too_close_to_tell": 3}}, "PBE0-D3(BJ) against ωB97M-V": {"on_each_member's_sign": {"agree": 3, "disagree": 0}, "on_each_pair's_order": {"agree": 3, "disagree": 0}, "mean_difference": 8.23, "mean_absolute_difference_as_percent_of_the_mean_size": 27.2, "mean_absolute_difference_in_changes_between_members_as_percent_of_their_mean_size": 86.8}, "r²SCAN-D4 against ωB97M-V": {"on_each_member's_sign": {"agree": 3, "disagree": 0}, "on_each_pair's_order": {"agree": 3, "disagree": 0}, "mean_difference": -3.47, "mean_absolute_difference_as_percent_of_the_mean_size": 11.5, "mean_absolute_difference_in_changes_between_members_as_percent_of_their_mean_size": 42.1}, "LC-ωPBE-D3(BJ) against ωB97M-V": {"on_each_member's_sign": {"agree": 3, "disagree": 0}, "on_each_pair's_order": {"agree": 3, "disagree": 0}, "mean_difference": 10.8, "mean_absolute_difference_as_percent_of_the_mean_size": 35.7, "mean_absolute_difference_in_changes_between_members_as_percent_of_their_mean_size": 86.0}, "ωB97M-V in C-PCM against ωB97M-V": {"on_each_member's_sign": {"agree": 3, "disagree": 0}, "on_each_pair's_order": {"agree": 0, "disagree": 0, "too_close_to_tell": 3}, "mean_difference": -15.5, "mean_absolute_difference_as_percent_of_the_mean_size": 51.2, "mean_absolute_difference_in_changes_between_members_as_percent_of_their_mean_size": 112.4}}}]}